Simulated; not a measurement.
{"formula": "LaNi3Pt2", "space_group": "Cmmm", "property": "magnetic ordering temperature, exchange couplings and magnons", "method": {"name": "r²SCAN linear response, with a classical Monte Carlo", "program": "The DFT code and UppASD 6.0.2"}, "notes": ["The spins are turned slightly, with all the electrons free to relax, and the energy is mapped on E = −Σ J e·e over pairs of unit vectors, so a positive J favours parallel spins.", "The Curie–Weiss temperature is much rougher than an ordering temperature, and can have the wrong sign where couplings compete.", "A coupling's neighbours are the number of such pairs that an atom of its first site has, on average.", "An element's sites are numbered as they come in the structure.", "The values leave out spin–orbit coupling.", "The remaining notes are on the crystal's structure and ground state.", "r²SCAN can give a metal moments that are too large, or that the real one lacks, and can choose the wrong order."], "caution": "Some of these results are doubtful; see the notes after them.", "structure": {"cell": {"a": 5.412, "b": 8.687, "c": 4.047}, "sites": [["La", "2a", 0, 0, 0], ["Ni", "2c", 0.5, 0, 0.5], ["Ni", "4i", 0, 0.3488, 0], ["Pt", "4f", 0.25, 0.25, 0.5]], "relaxed_in": "r²SCAN", "starting_structure": "a guess, made by putting other elements into another crystal's structure, and relaxing or resizing it with learned potentials"}, "values": {"curie_temperature_K": 294, "mean_field_temperature_K": 379, "curie_weiss_temperature_K": 379, "model_keeps_the_order": true, "magnon_bandwidth_meV": 542, "mean_spins_with_what_they_induce_μB": {"Ni1": 0.65, "Ni2": 0.53}, "chief_couplings": [{"pair": "Ni1–Ni2", "distance_Å": 2.41, "neighbours": 4, "J_meV": 17.5}, {"pair": "Ni1–Ni2", "distance_Å": 4.54, "neighbours": 8, "J_meV": 3.8}, {"pair": "Ni2–Ni2", "distance_Å": 2.63, "neighbours": 1, "J_meV": 5.7}, {"pair": "Ni2–Ni2", "distance_Å": 3.2, "neighbours": 2, "J_meV": 2.1}, {"pair": "Ni2–Ni2", "distance_Å": 4.05, "neighbours": 2, "J_meV": -2.5}, {"pair": "Ni2–Ni2", "distance_Å": 5.16, "neighbours": 4, "J_meV": 2.8}, {"pair": "Ni2–Ni2", "distance_Å": 5.41, "neighbours": 2, "J_meV": 2.7}, {"pair": "Ni1–Ni1", "distance_Å": 4.05, "neighbours": 2, "J_meV": 4.2}]}, "ground_state": {"method": "r²SCAN", "program": "dft", "energy_above_hull_meV_per_atom": 0, "magnetic_order": "ferromagnetic"}, "notes_on_the_results": {"notes": ["In this calculation it is a metal. The moments on La (0.13 μB) and Pt (0.12 μB) count as induced, and not as spins. Induced moments are by Hirshfeld's partitioning.", "All of one atom's couplings add up to: Ni1 +116, Ni2 +87.2 meV. The model fades them out between 12 and 24 Å, and each sum is of the faded ones, though the chief couplings are given whole.", "In the model this order is stable against every small turn, so no spiral, canting or other order lies lower.", "Moments this small change their size as they turn, which the model leaves out, so the temperatures may be wrong by a factor of two or more.", "The magnons are from linear spin-wave theory without anisotropy, and the stiffness D of ħω = Dq² is 666 meV Å². That is an exchange stiffness A of 4.8 pJ/m. But the long waves depend too much on distant couplings for that to be given as a value. The higher magnons would be broadened by the electrons' spin flips. The model holds these small moments at a fixed size, so its magnons may be far off.", "The response is on a k-mesh of 1,000 points, with a smearing of 0.1 eV.", "A metal's distant couplings converge slowly. In our test on 142 metals of up to 16 atoms, by the force theorem, a k-mesh 1.5 times as fine, with the couplings faded out by 36 Å, changed the mean-field temperature by a median 1%. It changed those stiffnesses and magnon speeds that we would give as values by a median 3%, and one in ten by over 14%, and it reversed the order's stability against small turns in 9 of the metals."]}, "run_times": {"this_property": ["r²SCAN single point (6 atoms, 160 k-points, spin-polarised, light settings): 9 s on 4 vCPUs (AMD EPYC).", "r²SCAN single point with exchange couplings (6 atoms, 1,000 k-points, spin-polarised): 6.1 min on 8 vCPUs (Intel Xeon).", "UppASD, classical Heisenberg Monte Carlo temperature scan with the model's ground state and spin waves (3 spins and 2,733 couplings per cell, supercells of some thousands of spins): 6.8 min on 4 vCPUs (AMD EPYC).", "Together these used 77 vCPU-minutes."]}}